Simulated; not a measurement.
{"material": "I-42m Zr₃GeO₈(001) on P-3m1 SrZn₂P₂(0001)", "family": "junctions of semiconductors and insulators", "design": {"substrate": "SrZn2P2", "film": "Zr3GeO8", "fit": 1}, "method": "One abrupt interface between two stoichiometric slabs in vacuum, at 0 K, with the film strained to the substrate. Indices are on the axes of each space group's standard setting. Each crystal was relaxed beforehand in r²SCAN+rVV10 in VASP. The learned potential PET-MAD ranked its faces and endings, and with D3 chose the arrangement, and but for magnetic metals and some other magnets set the film's thinning and inner displacements and each slab's far face, which DFT holds as they are. r²SCAN+rVV10 in our DFT code (PAW, 480 eV, dipole correction) relaxed up to 6 Å on each side of the interface, and the same atoms of each slab alone, for up to three pairs of endings. The values are those of the pair with the highest work of separation less the cost of its two cuts, which is the potential's less what the bare slabs gain in DFT. Band edges are those of the unstrained bulk crystals in HSE06, plus any spin–orbit shift from r²SCAN in VASP, lined up by the atoms' potentials in each slab's middle, and followed to the interface along any field there.", "check_against_measurements": {"summary": "The valence offsets were compared with published measurements on 103 pairs, whatever face was measured, and the conduction offsets on 40, many of them derived from measured gaps. They were 0.91 and 0.93 eV off (root mean square). Half of the valence offsets were within 0.38 eV, but 19 missed by over 1 eV, and the worst by 3.9 eV. Sorted afterwards, those with a face that is said to be made neutral by a partly filled plane, or with a warning of a field, did no better than predicting no change, and those with a gap of over 6 eV were about 1.2 eV off. The work and the dipole are unchecked. About a fifth of the library was added after this comparison: most of its magnets, ordered alloys and semimetals, every crystal of over 24 atoms, and those with Pr, Nd or a noble gas.", "properties": {"valence offset": {"bar": "missed, with a mean error in a change of 0.92 eV, against a bar of 0.35 and 1.76 for predicting no change", "least_change_taken_as_resolved": "0.95 eV"}, "conduction offset": {"bar": "missed, with a mean error in a change of 0.70 eV, against a bar of 0.35 and 1.42 for predicting no change", "least_change_taken_as_resolved": "0.95 eV"}}}, "known_limit": "Our DFT code often warns that a k-mesh, which is shifted off Γ, lacks the crystal's symmetry. For 107 bulk crystals with that warning, the HSE06 gaps were within 0.1 eV of VASP's. Its effect on the slabs is untested.", "warnings": ["Nothing tests how far the two crystals would react in time, or whether this interface could be grown. Other faces, endings or oxygen contents can give very different values."], "caution": "Some of these results are doubtful; see the notes after them.", "substrate": {"formula": "SrZn2P2", "space_group": "P-3m1", "lattice_lengths_A": [4.068, 4.068, 7.079], "face": "(0001)", "cells_in_the_ending": 1, "outer_planes_before_relaxing": "Zn, P at 0.7 Å, Sr at 2.6 Å", "on_the_relaxed_bare_face": "each element's outermost atom lies at a depth of 0.0 Å for Zn, 0.3 Å for P and 2.4 Å for Sr", "hse06_gap_eV": 1.45, "r2scan_rvv10_gap_without_spin_orbit_coupling_eV": 1.05, "spin_orbit_coupling_included": true, "bare_ionisation_energy_eV": 4.96, "bare_electron_affinity_eV": 3.51}, "film": {"formula": "Zr3GeO8", "space_group": "I-42m", "lattice_lengths_A": [5.009, 5.009, 10.454], "face": "(001)", "cells_in_the_ending": 1, "outer_planes_before_relaxing": "O₂, ZrGe at 0.9 Å, O₂ at 1.9 Å, O₂ at 2.6 Å", "on_the_relaxed_bare_face": "each element's outermost atom lies at a depth of 0.0 Å for O, 0.8 Å for Ge and 1.0 Å for Zr", "note": "The lattice lengths are the unstrained crystal's, and the bare levels the strained film's.", "hse06_gap_eV": 5.72, "r2scan_rvv10_gap_without_spin_orbit_coupling_eV": 4.58, "spin_orbit_coupling_included": true, "bare_ionisation_energy_eV": 8.79, "bare_electron_affinity_eV": 3.07}, "fit": "3 cells of Zr₃GeO₈(001) on 5 of SrZn₂P₂(0001), with [1-10] along [1-100], in 71.7 Å² and 244 atoms; the film is strained by −0.5% and −4.3% in the plane and +2.0% along its normal", "values": {"valence_offset_eV": -4.42, "conduction_offset_eV": -0.15, "work_of_separation_J_per_m2": 0.48, "shortest_distance_across_A": 2.24, "interface_dipole_eV": -0.59, "alignment": "staggered (type II), with the lower conduction edge in Zr₃GeO₈ and the higher valence edge in SrZn₂P₂"}, "standard_errors": {"work_of_separation_J_per_m2": 0.12, "valence_offset_eV": 0.26, "conduction_offset_eV": 0.26, "interface_dipole_eV": 0.11, "shortest_distance_across_A": 0.09}, "definitions": {"valence_offset_eV": "The film's valence edge less the substrate's.", "conduction_offset_eV": "The film's conduction edge less the substrate's.", "work_of_separation_J_per_m2": "The energy to part the interface into two relaxed slabs, with the film still strained.", "shortest_distance_across_A": "The shortest distance between an atom of the substrate and one of the film.", "interface_dipole_eV": "How far joining raises the film's levels against the substrate's, from where a common vacuum level puts them.", "standard_errors": "Rough allowances for tied endings, a field in a slab, charge in r²SCAN's bands or a semimetal's gap on the k-mesh. They aren't statistical, and leave out the method's own error."}, "search": ["the learned potential PET-MAD, with D3's dispersion, relaxed 32 placings of 2 pairs of endings, and has a work of separation of 0.64 J/m² for this one", "SrZn₂P₂ ends, before relaxing and in one cell of its face, in Zn, P at 0.7 Å, Sr at 2.6 Å", "Zr₃GeO₈ ends, before relaxing and in one cell of its face, in O₂, ZrGe at 0.9 Å, O₂ at 1.9 Å, O₂ at 2.6 Å"], "other_endings": ["in the same DFT with Zr₃GeO₈ ending in O₂, Zr₂ at 1.0 Å, O₂ at 1.9 Å, O₂ at 2.6 Å, which ranks 0.01 J/m² behind: valence offset −3.92 eV, conduction offset +0.35 eV, dipole −0.42 eV and work of separation 0.73 J/m², with a bare ionisation energy of 8.46 eV for Zr₃GeO₈ and O–Zn nearest across (its joined cell's furthest atom, of O, moved 0.91 Å; less sure, for a field in a slab)", "another pair of endings ties with the first, in this ranking or in the potential's alone, so its values could have come first"], "bonding": "shortest distance across 2.24 Å (O–Zn, the film's atom first); contacts within 1.17 times their covalent radii and 0.7 Å of both atoms' shortest: Zr–Zn 1.4 per nm² at 3.44 Å", "structure": {"cell_A": [[0.0, 7.046, 0.0], [-10.17, -3.523, 0.0], [0.0, 0.0, 64.0]], "symbols": "Zn P Sr P Zn Zn P Sr P Zn Zn P Sr P Zn Zn P Sr P Zn Zn P Sr P Zn Zn P Sr P Zn Zn P Sr P Zn Zn P Sr P Zn Zn P Sr P Zn Zn P Sr P Zn Zn P Sr P Zn Zn P Sr P Zn Zn P Sr P Zn Zn P Sr P Zn Zn P Sr P Zn Zn P Sr P Zn Zn P Sr P Zn Zn P Sr P Zn Zn P Sr P Zn Zn P Sr P Zn O O Zr Zr O O O O Zr Ge O O O O Zr Zr O O O O Zr Ge O O O O Zr Zr O O O O Zr Ge O O O O Zr Zr O O O O Zr Ge O O O O Zr Zr O O O O Zr Ge O O O O Zr Zr O O O O Zr Ge O O O O Zr Zr O O O O Zr Ge O O O O Zr Zr O O O O Zr Ge O O O O Zr Zr O O O O Zr Ge O O O O Zr Zr O O O O Zr Ge O O O O Zr Zr O O O O Zr Ge O O O O Zr Zr O O O O Zr Ge O O", "substrate_atoms": 100, "positions_from_the_learned_potential_A": [[-6.1, 1.18, 7.55], [-8.14, 2.35, 7.9], [-8.14, 0.0, 9.96], [-6.1, 1.17, 11.9], [-8.14, 2.35, 12.56], [-6.1, 1.17, 14.4], [-8.14, 2.35, 15.07], [-8.14, -0.0, 17.02], [-6.1, 1.17, 18.97], [-8.14, 2.35, 19.64], [-6.1, 1.17, 21.48], [-8.14, 2.35, 22.15], [-8.14, -0.0, 24.1], [-6.1, 1.17, 26.05], [-8.14, 2.35, 26.72], [-6.1, 1.17, 28.56], [-8.13, 2.35, 29.21], [-8.11, 0.0, 31.2], [-6.17, 1.2, 33.21], [-8.23, 2.37, 33.71], [-2.04, 1.18, 7.55], [-4.07, 2.35, 7.9], [-4.07, 0.0, 9.96], [-2.03, 1.17, 11.9], [-4.07, 2.35, 12.56], [-2.03, 1.17, 14.4], [-4.07, 2.35, 15.07], [-4.07, -0.0, 17.02], [-2.03, 1.17, 18.97], [-4.07, 2.35, 19.64], [-2.03, 1.17, 21.48], [-4.07, 2.35, 22.15], [-4.07, -0.0, 24.1], [-2.03, 1.17, 26.05], [-4.07, 2.35, 26.72], [-2.03, 1.17, 28.56], [-4.07, 2.35, 29.21], [-4.08, 0.02, 31.24], [-2.06, 1.17, 33.1], [-4.16, 2.38, 33.72], [-4.07, 4.7, 7.55], [-6.11, -1.17, 7.9], [-6.1, 3.52, 9.96], [-4.07, 4.7, 11.9], [-6.1, -1.17, 12.56], [-4.07, 4.7, 14.4], [-6.1, -1.17, 15.07], [-6.1, 3.52, 17.02], [-4.07, 4.7, 18.97], [-6.1, -1.17, 19.64], [-4.07, 4.7, 21.48], [-6.1, -1.17, 22.15], [-6.1, 3.52, 24.1], [-4.07, 4.7, 26.05], [-6.1, -1.17, 26.72], [-4.07, 4.7, 28.56], [-6.1, -1.18, 29.21], [-6.08, 3.54, 31.24], [-3.99, 4.72, 33.2], [-5.99, -1.14, 33.72], [-8.14, -2.35, 7.55], [-0.0, 2.35, 7.9], [-0.0, 0.0, 9.96], [-8.14, -2.35, 11.9], [-0.0, 2.35, 12.56], [-8.14, -2.35, 14.4], [-0.0, 2.35, 15.07], [0.0, 0.0, 17.02], [-8.14, -2.35, 18.97], [-0.0, 2.35, 19.64], [-8.14, -2.35, 21.48], [-0.0, 2.35, 22.15], [0.0, 0.0, 24.1], [-8.14, -2.35, 26.05], [-0.0, 2.35, 26.72], [-8.14, -2.35, 28.56], [-10.17, -1.18, 29.21], [-10.17, 3.5, 31.19], [-8.1, -2.35, 33.1], [-10.17, -1.21, 33.47], [-0.0, 4.7, 7.55], [-2.04, 5.87, 7.9], [-2.04, 3.52, 9.96], [-0.0, 4.7, 11.9], [-2.03, 5.87, 12.56], [-0.0, 4.7, 14.4], [-2.03, 5.87, 15.07], [-2.03, 3.52, 17.02], [-0.0, 4.7, 18.97], [-2.03, 5.87, 19.64], [-0.0, 4.7, 21.48], [-2.03, 5.87, 22.15], [-2.03, 3.52, 24.1], [-0.0, 4.7, 26.05], [-2.03, 5.87, 26.72], [-0.0, 4.7, 28.56], [-2.04, 5.87, 29.21], [-2.05, 3.53, 31.2], [-10.16, 1.13, 33.11], [-1.93, 5.9, 33.71], [-6.74, 4.18, 56.45], [-6.74, 0.91, 56.45], [-5.05, 4.3, 55.42], [-8.44, -2.74, 55.42], [-8.12, -0.98, 54.52], [-5.37, -0.98, 54.52], [-6.74, 4.07, 53.7], [-6.74, 1.01, 53.7], [-6.74, -0.98, 52.78], [-6.74, 2.54, 52.81], [-4.8, -0.99, 51.83], [-8.68, -0.97, 51.84], [-6.73, 0.4, 51.09], [-6.75, 4.68, 51.09], [-8.43, -2.74, 50.08], [-5.04, 4.3, 50.1], [-4.7, -0.99, 49.14], [-8.78, -0.97, 49.14], [-6.74, 0.54, 48.4], [-6.75, 4.54, 48.4], [-6.74, 2.54, 47.44], [-6.74, -0.98, 47.49], [-8.18, -0.99, 46.49], [-5.3, -0.97, 46.49], [-6.73, 3.93, 45.76], [-6.75, 1.16, 45.76], [-5.04, 4.31, 44.75], [-8.43, -2.74, 44.77], [-8.09, -0.99, 43.81], [-5.39, -0.97, 43.81], [-6.74, 4.06, 43.07], [-6.75, 1.02, 43.07], [-6.74, -0.98, 42.11], [-6.74, 2.54, 42.16], [-4.78, -0.96, 41.14], [-8.68, -1.0, 41.16], [-6.74, 0.4, 40.4], [-6.73, 4.69, 40.39], [-8.43, -2.75, 39.45], [-5.04, 4.29, 39.43], [-4.76, -0.98, 38.47], [-8.78, -0.98, 38.53], [-6.76, 0.57, 37.62], [-6.78, 4.5, 37.57], [-6.71, 2.52, 36.81], [-6.83, -0.97, 36.73], [-8.37, -0.9, 35.91], [-5.32, -1.0, 35.82], [-3.35, 0.65, 56.45], [-3.35, 4.43, 56.45], [-1.66, 0.78, 55.42], [-5.05, 0.78, 55.42], [-4.73, 2.54, 54.52], [-1.98, 2.54, 54.52], [-3.35, 0.55, 53.7], [-3.35, 4.54, 53.7], [-3.35, 2.54, 52.78], [-3.35, -0.98, 52.81], [-1.41, 2.54, 51.83], [-5.28, 2.55, 51.84], [-3.34, 3.93, 51.09], [-3.36, 1.16, 51.09], [-5.04, 0.78, 50.08], [-1.65, 0.78, 50.1], [-1.31, 2.54, 49.14], [-5.39, 2.55, 49.14], [-3.35, 4.06, 48.4], [-3.36, 1.02, 48.4], [-3.35, -0.98, 47.44], [-3.35, 2.54, 47.49], [-4.79, 2.53, 46.49], [-1.91, 2.55, 46.49], [-3.34, 0.4, 45.76], [-3.36, 4.68, 45.76], [-1.65, 0.78, 44.75], [-5.04, 0.78, 44.77], [-4.7, 2.54, 43.81], [-2.0, 2.55, 43.81], [-3.35, 0.54, 43.07], [-3.36, 4.54, 43.07], [-3.35, 2.54, 42.11], [-3.35, -0.98, 42.16], [-1.4, 2.55, 41.16], [-5.31, 2.54, 41.14], [-3.36, 3.92, 40.41], [-3.35, 1.17, 40.39], [-5.05, 0.78, 39.45], [-1.66, 0.77, 39.43], [-1.35, 2.55, 38.53], [-5.37, 2.54, 38.47], [-3.39, 4.09, 37.62], [-3.34, 0.98, 37.57], [-3.42, -1.0, 36.81], [-3.29, 2.55, 36.73], [-4.81, 2.52, 35.82], [-1.75, 2.63, 35.91], [-10.13, 0.65, 56.45], [-10.13, -2.61, 56.45], [-8.44, 0.78, 55.42], [-1.66, 4.3, 55.42], [-1.34, 6.07, 54.52], [-8.76, 2.54, 54.52], [-10.13, 0.55, 53.7], [-10.13, -2.51, 53.7], [-10.13, 2.54, 52.78], [-10.13, -0.98, 52.81], [-8.19, 2.54, 51.83], [-1.9, 6.07, 51.84], [-10.12, -3.12, 51.09], [-10.14, 1.16, 51.09], [-1.65, 4.31, 50.08], [-8.43, 0.78, 50.1], [-8.09, 2.54, 49.14], [-2.0, 6.07, 49.14], [-10.13, -2.98, 48.4], [-10.14, 1.02, 48.4], [-10.13, -0.98, 47.44], [-10.13, 2.54, 47.49], [-1.4, 6.06, 46.49], [-8.69, 2.55, 46.49], [-10.12, 0.4, 45.76], [-10.14, -2.36, 45.76], [-8.43, 0.78, 44.75], [-1.65, 4.3, 44.77], [-1.31, 6.06, 43.81], [-8.78, 2.55, 43.81], [-10.13, 0.54, 43.07], [-10.14, -2.5, 43.07], [-10.13, 2.54, 42.11], [-10.13, -0.98, 42.16], [-8.18, 2.55, 41.14], [-1.91, 6.06, 41.14], [-10.13, -3.14, 40.39], [-10.13, 1.16, 40.41], [-1.66, 4.32, 39.46], [-8.43, 0.8, 39.44], [-8.09, 2.55, 38.47], [-2.04, 6.06, 38.48], [-10.16, -2.97, 37.57], [-10.15, 1.04, 37.62], [-10.15, -0.95, 36.88], [-10.15, 2.54, 36.66], [-1.57, 6.05, 35.84], [-8.57, 2.53, 35.84]], "relaxed_positions_A": [[-6.1, 1.18, 7.55], [-8.14, 2.35, 7.9], [-8.14, 0.0, 9.96], [-6.1, 1.17, 11.9], [-8.14, 2.35, 12.56], [-6.1, 1.17, 14.4], [-8.14, 2.35, 15.07], [-8.14, 0.0, 17.02], [-6.1, 1.17, 18.97], [-8.14, 2.35, 19.64], [-6.1, 1.17, 21.48], [-8.14, 2.35, 22.15], [-8.14, 0.0, 24.1], [-6.1, 1.17, 26.05], [-8.14, 2.35, 26.72], [-6.1, 1.17, 28.56], [-8.13, 2.35, 29.23], [-8.12, -0.0, 31.16], [-6.17, 1.17, 33.25], [-8.21, 2.35, 33.69], [-2.04, 1.18, 7.55], [-4.07, 2.35, 7.9], [-4.07, 0.0, 9.96], [-2.03, 1.17, 11.9], [-4.07, 2.35, 12.56], [-2.03, 1.17, 14.4], [-4.07, 2.35, 15.07], [-4.07, 0.0, 17.02], [-2.03, 1.17, 18.97], [-4.07, 2.35, 19.64], [-2.03, 1.17, 21.48], [-4.07, 2.35, 22.15], [-4.07, 0.0, 24.1], [-2.03, 1.17, 26.05], [-4.07, 2.35, 26.72], [-2.03, 1.17, 28.56], [-4.07, 2.34, 29.23], [-4.07, -0.01, 31.19], [-2.07, 1.15, 33.16], [-4.14, 2.35, 33.66], [-4.07, 4.7, 7.55], [-6.11, -1.17, 7.9], [-6.1, 3.52, 9.96], [-4.07, 4.7, 11.9], [-6.1, -1.17, 12.56], [-4.07, 4.7, 14.4], [-6.1, -1.17, 15.07], [-6.1, 3.52, 17.02], [-4.07, 4.7, 18.97], [-6.1, -1.17, 19.64], [-4.07, 4.7, 21.48], [-6.1, -1.17, 22.15], [-6.1, 3.52, 24.1], [-4.07, 4.7, 26.05], [-6.1, -1.17, 26.72], [-4.07, 4.7, 28.56], [-6.1, -1.18, 29.23], [-6.1, 3.51, 31.19], [-4.0, 4.69, 33.25], [-6.03, -1.18, 33.65], [-8.14, -2.35, 7.55], [-0.0, 2.35, 7.9], [-0.0, 0.0, 9.96], [-8.14, -2.35, 11.9], [0.0, 2.35, 12.56], [-8.14, -2.35, 14.4], [0.0, 2.35, 15.07], [0.0, 0.0, 17.02], [-8.14, -2.35, 18.97], [0.0, 2.35, 19.64], [-8.14, -2.35, 21.48], [0.0, 2.35, 22.15], [0.0, 0.0, 24.1], [-8.14, -2.35, 26.05], [0.0, 2.35, 26.72], [-8.14, -2.35, 28.56], [-10.17, -1.18, 29.23], [-10.17, 3.48, 31.16], [-8.1, -2.37, 33.16], [-10.17, -1.24, 33.46], [-0.0, 4.7, 7.55], [-2.04, 5.87, 7.9], [-2.04, 3.52, 9.96], [-0.0, 4.7, 11.9], [-2.03, 5.87, 12.56], [0.0, 4.7, 14.4], [-2.03, 5.87, 15.07], [-2.03, 3.52, 17.02], [0.0, 4.7, 18.97], [-2.03, 5.87, 19.64], [0.0, 4.7, 21.48], [-2.03, 5.87, 22.15], [-2.03, 3.52, 24.1], [0.0, 4.7, 26.05], [-2.03, 5.87, 26.72], [0.0, 4.7, 28.56], [-2.04, 5.87, 29.23], [-2.05, 3.52, 31.16], [-10.17, 1.11, 33.21], [-1.96, 5.87, 33.68], [-6.76, 4.22, 56.48], [-6.76, 0.95, 56.48], [-5.06, 4.35, 55.46], [-8.45, -2.7, 55.45], [-8.13, -0.94, 54.55], [-5.38, -0.94, 54.55], [-6.76, 4.11, 53.73], [-6.75, 1.05, 53.73], [-6.75, -0.94, 52.81], [-6.75, 2.58, 52.84], [-4.82, -0.94, 51.86], [-8.69, -0.93, 51.87], [-6.75, 0.45, 51.12], [-6.76, 4.73, 51.12], [-8.45, -2.7, 50.12], [-5.06, 4.35, 50.13], [-4.72, -0.94, 49.18], [-8.8, -0.93, 49.17], [-6.75, 0.58, 48.43], [-6.76, 4.59, 48.43], [-6.75, 2.58, 47.47], [-6.75, -0.94, 47.52], [-8.2, -0.95, 46.53], [-5.31, -0.93, 46.53], [-6.75, 3.97, 45.79], [-6.76, 1.2, 45.79], [-5.06, 4.35, 44.78], [-8.45, -2.7, 44.8], [-8.1, -0.94, 43.85], [-5.41, -0.93, 43.84], [-6.75, 4.11, 43.1], [-6.76, 1.06, 43.1], [-6.75, -0.94, 42.14], [-6.75, 2.58, 42.19], [-4.81, -0.93, 41.2], [-8.69, -0.95, 41.22], [-6.76, 0.45, 40.44], [-6.75, 4.73, 40.43], [-8.44, -2.69, 39.45], [-5.05, 4.36, 39.45], [-4.72, -0.92, 38.54], [-8.8, -0.92, 38.58], [-6.74, 0.62, 37.68], [-6.77, 4.58, 37.63], [-6.71, 2.58, 36.84], [-6.8, -0.91, 36.74], [-8.36, -0.82, 35.96], [-5.26, -0.93, 35.89], [-3.37, 0.7, 56.48], [-3.37, 4.47, 56.48], [-1.67, 0.82, 55.46], [-5.06, 0.82, 55.45], [-4.74, 2.59, 54.55], [-1.99, 2.58, 54.55], [-3.37, 0.59, 53.73], [-3.36, 4.58, 53.73], [-3.36, 2.58, 52.81], [-3.36, -0.94, 52.84], [-1.43, 2.58, 51.86], [-5.3, 2.59, 51.87], [-3.36, 3.97, 51.12], [-3.37, 1.2, 51.12], [-5.06, 0.82, 50.12], [-1.67, 0.82, 50.13], [-1.32, 2.58, 49.18], [-5.41, 2.59, 49.17], [-3.36, 4.11, 48.43], [-3.37, 1.06, 48.43], [-3.36, -0.94, 47.47], [-3.36, 2.58, 47.52], [-4.8, 2.58, 46.53], [-1.92, 2.6, 46.53], [-3.36, 0.45, 45.79], [-3.37, 4.73, 45.79], [-1.67, 0.82, 44.78], [-5.06, 0.82, 44.8], [-4.72, 2.58, 43.85], [-2.02, 2.59, 43.84], [-3.36, 0.58, 43.1], [-3.37, 4.59, 43.1], [-3.36, 2.58, 42.14], [-3.36, -0.94, 42.19], [-1.42, 2.58, 41.22], [-5.31, 2.58, 41.2], [-3.37, 3.97, 40.44], [-3.37, 1.2, 40.43], [-5.07, 0.84, 39.46], [-1.67, 0.83, 39.44], [-1.32, 2.61, 38.58], [-5.4, 2.6, 38.54], [-3.38, 4.14, 37.68], [-3.35, 1.06, 37.63], [-3.41, -0.94, 36.84], [-3.32, 2.61, 36.74], [-4.86, 2.59, 35.89], [-1.76, 2.7, 35.96], [-10.15, 0.7, 56.48], [-10.15, -2.57, 56.48], [-8.45, 0.82, 55.46], [-1.67, 4.35, 55.45], [-1.35, 6.11, 54.55], [-8.77, 2.58, 54.55], [-10.15, 0.59, 53.73], [-10.14, -2.47, 53.73], [-10.14, 2.58, 52.81], [-10.14, -0.94, 52.84], [-8.21, 2.58, 51.86], [-1.91, 6.12, 51.87], [-10.14, -3.08, 51.12], [-10.15, 1.2, 51.12], [-1.67, 4.35, 50.12], [-8.45, 0.82, 50.13], [-8.1, 2.58, 49.18], [-2.02, 6.11, 49.17], [-10.14, -2.94, 48.43], [-10.15, 1.06, 48.43], [-10.14, -0.94, 47.47], [-10.14, 2.58, 47.52], [-1.41, 6.1, 46.53], [-8.7, 2.6, 46.53], [-10.14, 0.45, 45.79], [-10.15, -2.32, 45.79], [-8.45, 0.82, 44.78], [-1.67, 4.35, 44.8], [-1.32, 6.1, 43.85], [-8.8, 2.59, 43.84], [-10.14, 0.58, 43.1], [-10.15, -2.46, 43.1], [-10.14, 2.58, 42.14], [-10.14, -0.94, 42.19], [-8.2, 2.59, 41.2], [-1.92, 6.1, 41.2], [-10.15, -3.09, 40.42], [-10.14, 1.2, 40.45], [-1.67, 4.38, 39.47], [-8.44, 0.86, 39.46], [-8.07, 2.6, 38.54], [-2.05, 6.12, 38.54], [-10.15, -2.92, 37.61], [-10.15, 1.11, 37.68], [-10.15, -0.88, 36.89], [-10.15, 2.6, 36.67], [-1.57, 6.1, 35.89], [-8.56, 2.58, 35.89]], "largest_force_eV_per_A": 0.067}, "notes_on_the_results": {"warnings": ["The slab of Zr₃GeO₈ carries a field, by which its levels are put 0.49 eV lower at the interface than in its middle. The values are less sure for that.", "In the slab of Zr₃GeO₈, the elements' potentials have shifted from the bulk's by amounts that differ by 0.31 eV, and their mean places its edges."]}, "run_times": ["structure search with the learned potential PET-MAD and D3 (244 atoms): 728 s on 16 vCPUs (AMD EPYC).", "r²SCAN+rVV10 potentials and edges of a bulk crystal in our DFT code, 2 runs (5 to 12 atoms): 5 to 9 s each on 16 vCPUs (AMD EPYC, Intel Xeon).", "HSE06 band edges of a bulk crystal in our DFT code, 2 runs (5 to 12 atoms): 10 to 13 s each on 16 vCPUs (AMD EPYC, Intel Xeon).", "r²SCAN+rVV10 relaxation of a slab in our DFT code, 5 runs (100 to 244 atoms): 189 to 2,505 s each on 16 vCPUs (Intel Xeon).", "r²SCAN+rVV10 single point of a slab in our DFT code, 5 runs (100 to 244 atoms): 105 to 501 s each on 16 vCPUs (Intel Xeon)."]}